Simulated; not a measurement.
{"formula": "Th6OsCl15", "space_group": "Im-3m", "property": "a calculation that gave no result", "of": {"calculation": "magnetocrystalline anisotropy", "settings": {"functional": "r2SCAN", "self-consistent": false}}, "method": {"name": "magnetocrystalline anisotropy, for the crystal as relaxed in r²SCAN+rVV10", "program": "dft"}, "notes": ["The remaining notes are on the crystal's structure and ground state.", "Without a U, r²SCAN+rVV10 can turn an insulating oxide or halide with moments into a metal.", "r²SCAN+rVV10 can give a metal moments that are too large, or that the real one lacks, and can choose the wrong order."], "caution": "The crystal's structure or ground state is in some doubt; see the notes after the results.", "structure": {"cell": {"a": 11.201}, "sites": [["Th", "12e", 0.2493, 0, 0], ["Os", "2a", 0, 0, 0], ["Cl", "6b", 0, 0.5, 0.5], ["Cl", "24h", 0, 0.2502, 0.2502]], "relaxed_in": "r²SCAN+rVV10", "starting_structure": "a guess, made by putting other elements into another crystal's structure, and relaxing or resizing it with learned potentials"}, "ground_state": {"method": "r²SCAN+rVV10", "program": "dft", "energy_above_hull_meV_per_atom": 1, "magnetic_order": "ferromagnetic", "kind_of_order_is_decided_in_this_method": false}, "notes_on_the_results": {"notes": ["No orbital moments are given, since the spins' response to spin–orbit coupling could not be solved. By its cubic symmetry the crystal has no anisotropy of second order.", "The remaining notes are on the crystal's structure and ground state.", "The magnetic order is undecided, since a rougher run with opposed spins, which are slight within the atomic spheres, ended near or below parallel spins and wasn't followed up.", "The ground state's Fermi level lies about 0.1 eV below a gap of about 0.7 eV, with 1 hole between them for every 22 atoms."]}, "run_times": {"this_calculation": ["r²SCAN single point with force-theorem magnetic anisotropy, stopped by an error (22 atoms, 4×4×4 k-mesh, spin-polarised): 2.2 min on 16 vCPUs (Intel Xeon)."]}}